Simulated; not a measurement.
{"subject": "Diffusion of Al along the Σ11 (113)[1-10] symmetric tilt boundary of Rh (fcc)", "series": ["Solutes and the host's own atoms diffusing along the Σ11 (113)[1-10] symmetric tilt boundary of Rh (fcc), in which the moving element changes", "Diffusion of Al along grain boundaries of Rh (fcc), in which the boundary changes", "Diffusion of Al along the Σ11 (113)[1-10] symmetric tilt boundary of metals, in which the host changes"], "method": "Plane-wave PAW r²SCAN, at a cutoff of 450 eV, with no spin–orbit coupling, zero-point energy, tunnelling or entropy. The periodic cell has 168 sites and one defect, 8.9 Å from its images. Its size is fixed, as are the atoms at its second boundary, 13.9 Å away. The perfect crystal's cell has 108 sites, and meshes that are about as dense. A learned potential proposed the defect's forms and the hops between them, some of several atoms at once, within about 4.5 Å of the boundary. An optimiser of ours then relaxed on r²SCAN's forces the forms that might be lowest, and the forms and saddles of the lowest routes, aiming at 0.03 eV/Å, on 5 k-points and with a Gaussian smearing of 0.25 eV. Those runs had no spin. Hops in which atoms pass from site to site in a ring round the cell were left out. Each relaxed hop was traced from end to end, in steps that move no atom by more than about 1 Å, so a short one may have no points but its ends and its top. No frequencies were calculated. Each energy is a single point on 24 k-points, with a search for lower electronic states, extrapolated from a smearing of 0.15 eV. There the program solves a few k-points and interpolates to the rest, and the search's trials take a coarser mesh. The other methods are such single points on r²SCAN's deciding structures, on 24 k-points, scaled to their own volume of Rh: PBEsol (360 eV, lengths × 0.9943) and RPBE (360 eV, lengths × 1.0142). Lengths, charges and moments are r²SCAN's. A route is a chain of hops that carries Al on without end, at least partly along the named direction, and its migration barrier is its highest point over that defect's lowest form. A guest and its vacancy or extra atom travel together, within about half the cell's width, so routes on which they part are left out. Each activation energy counts from the lowest state in its own cell, so where the boundary binds the mover it can have a higher one than the crystal and still carry more. An activation energy adds the cost of forming that defect from the lowest state of Al in the same cell, with the host's atoms taken from or given to the perfect crystal.", "known_errors": "In random cases without a gap, a second search, twice as hard and on another potential, changed the easiest direction's value by 0.03 eV on average (2% of the mean value), and by over 0.1 eV in 4 of 32, and the other direction's by 0.02 eV on average (1% of the mean value), and by over 0.1 eV in 3 of 32. In tests, mostly of metals' grain boundaries, a new search in a cell of about twice the area changed the easiest direction's value by 0.15 eV on average (8% of the mean value), and by over 0.1 eV in 7 of 12, and the other direction's by 0.13 eV on average (6% of the mean value), and by over 0.1 eV in 3 of 11. One ordered boundary or interface at 0 K isn't a real one, which is more disordered and has many routes.", "lab_check": "This sort missed its lab check, of activation energies in metals. Differences between guests in one metal were off by 0.41 eV, or 148% of their measured size. Differences between metals' self-diffusion were off by 0.50 eV, or 54% of their measured size. Most guests' measurements are of the triple product, which includes segregation, and were compared with the route's top over the guest in the perfect crystal. The median of three of our higher-energy boundaries stood for a polycrystal. Each was taken in its easiest direction, though a real polycrystal needs the harder ones too.", "clean_boundary": {"method": "r²SCAN", "crystal": "fcc", "sigma": 11, "disorientation_deg": 50.48, "energy_J_m2": 0.515, "excess_volume_A": 0.12, "work_of_separation_J_m2": 4.86, "roomiest_hole_radius_A": 2.05, "roomiest_hole_radius_in_the_bulk_A": 1.9, "repeat_in_coincidence_cells": 1, "found_by": "A search of 3,020 trials on interatomic potentials, ranked by the learned PET-MAD, varied the grains' slide, the boundary's number of atoms and its repeat, at the crystal's composition. r²SCAN relaxed the lowest candidates, and this is the lowest of those that ended soundly, or the simplest that ties with it."}, "in_the_perfect_crystal": [{"defect": "Al on a site", "searched": {"PET-MAD": {"starts": 5, "forms": 1}, "r²SCAN": {"forms": 1}}, "forms": [{"form": "A", "Al": {"neighbours_A": {"Rh": [2.68, 2.68, 2.68, 2.68, 2.68, 2.68, 2.68, 2.68, 2.68, 2.68, 2.68, 2.68]}, "next_atom_beyond_those_A": 3.79, "Voronoi_volume_A3": 13.6, "from_the_nearest_Rh_site_A": 0.0, "Bader_charge_e": 2.12}, "over_the_lowest_form_eV": {"r²SCAN": 0.0}}], "lowest_form_over_the_lowest_state_of_Al_here_eV": {"r²SCAN": 0.0, "PBEsol": 0.0, "RPBE": 0.0}}, {"defect": "Al in place of Rh, with one Rh vacancy", "searched": {"PET-MAD": {"starts": 20, "forms": 4, "paths": 9}, "r²SCAN": {"forms": 3, "paths": 2}}, "forms": [{"form": "A", "Al": {"neighbours_A": {"Rh": [2.66, 2.66, 2.66, 2.66, 2.68, 2.68, 2.68, 2.69, 2.69, 2.7, 2.7, 2.74]}, "next_atom_beyond_those_A": 3.76, "Voronoi_volume_A3": 13.7, "from_the_nearest_Rh_site_A": 0.05, "Bader_charge_e": 2.12}, "emptiest_Rh_site_before_it_was_emptied": {"neighbours_A": {"Rh": [2.69, 2.69, 2.69, 2.69, 2.69, 2.69, 2.69, 2.69, 2.69, 2.69, 2.69, 2.69]}, "next_atom_beyond_those_A": 3.8, "Voronoi_volume_A3": 13.7}, "nearest_atom_to_that_site_now_A": 2.64, "Al_to_that_A": 5.33, "over_the_lowest_form_eV": {"r²SCAN": 0.0}}, {"form": "B", "Al": {"neighbours_A": {"Rh": [2.63, 2.63, 2.63, 2.64, 2.67, 2.67, 2.71, 2.71, 2.71, 2.71, 2.74]}, "next_atom_beyond_those_A": 3.72, "Voronoi_volume_A3": 14.6, "from_the_nearest_Rh_site_A": 0.06, "Bader_charge_e": 2.07}, "emptiest_Rh_site_before_it_was_emptied": {"neighbours_A": {"Rh": [2.69, 2.69, 2.69, 2.69, 2.69, 2.69, 2.69, 2.69, 2.69, 2.69, 2.69, 2.69]}, "next_atom_beyond_those_A": 3.8, "Voronoi_volume_A3": 13.7}, "nearest_atom_to_that_site_now_A": 2.62, "Al_to_that_A": 2.62, "over_the_lowest_form_eV": {"r²SCAN": 0.07}}], "lowest_form_over_the_lowest_state_of_Al_here_eV": {"r²SCAN": 1.77, "PBEsol": 2.0, "RPBE": 1.66}, "main_hops": [{"hop": 1, "between_forms": ["B", "B"], "atoms_that_move_A": [["Al", 2.56]], "Al_at_the_top": {"neighbours_A": {"Rh": [2.4, 2.4, 2.4, 2.4]}, "next_atom_beyond_those_A": 2.94, "Voronoi_volume_A3": 16.8, "Bader_charge_e": 2.07}, "top_over_its_two_ends_eV": {"r²SCAN": [0.75, 0.75]}, "top_over_the_lowest_form_eV": {"r²SCAN": 0.82}}, {"hop": 2, "between_forms": ["B", "B"], "atoms_that_move_A": [["Rh", 2.62]], "Rh_at_the_top": {"neighbours_A": {"Al": [2.39], "Rh": [2.44, 2.48, 2.57, 2.79, 2.8, 3.04, 3.04]}, "next_atom_beyond_those_A": 3.39, "Voronoi_volume_A3": 17.2, "Bader_charge_e": -0.33}, "top_over_its_two_ends_eV": {"r²SCAN": [1.63, 1.63]}, "top_over_the_lowest_form_eV": {"r²SCAN": 1.7}}], "lowest_route_in_any_direction": {"hops_in_a_repeat": 4, "repeat_A": 2.69, "highest_hop": 2, "migration_barrier_eV": {"r²SCAN": 1.7, "PBEsol": 1.81, "RPBE": 1.55}}}, {"defect": "Al as an interstitial, or on a site beside an interstitial Rh atom", "not_calculated": "The learned potential put this defect's forms, and any routes that it found, over 1 eV above another's."}], "at_the_boundary": [{"defect": "Al on a site", "searched": {"PET-MAD": {"starts": 20, "forms": 4}, "r²SCAN": {"forms": 4}}, "forms": [{"form": "A", "Al": {"height_A": 1.26, "neighbours_A": {"Rh": [2.49, 2.64, 2.64, 2.64, 2.64, 2.64, 2.69, 2.69, 2.72, 2.72, 2.75]}, "next_atom_beyond_those_A": 3.7, "Voronoi_volume_A3": 13.9, "from_the_nearest_Rh_site_A": 0.0, "Bader_charge_e": 2.09}, "over_the_lowest_form_eV": {"r²SCAN": 0.0}}], "lowest_form_over_the_lowest_state_of_Al_here_eV": {"r²SCAN": 0.0, "PBEsol": 0.0, "RPBE": 0.0}}, {"defect": "Al in place of Rh, with one Rh vacancy", "searched": {"PET-MAD": {"starts": 103, "forms": 74, "paths": 199}, "r²SCAN": {"forms": 11, "paths": 10, "further_tops_looked_at": 2}}, "forms": [{"form": "A", "Al": {"height_A": 1.27, "neighbours_A": {"Rh": [2.47, 2.58, 2.59, 2.62, 2.67, 2.68, 2.69, 2.72, 2.77, 2.77]}, "next_atom_beyond_those_A": 3.54, "Voronoi_volume_A3": 15.1, "from_the_nearest_Rh_site_A": 0.08, "Bader_charge_e": 2.06}, "emptiest_Rh_site_before_it_was_emptied": {"height_A": 1.27, "neighbours_A": {"Rh": [2.53, 2.65, 2.65, 2.65, 2.65, 2.66, 2.69, 2.69, 2.74, 2.74, 2.74]}, "next_atom_beyond_those_A": 3.69, "Voronoi_volume_A3": 14.1}, "nearest_atom_to_that_site_now_A": 2.4, "Al_to_that_A": 2.6, "over_the_lowest_form_eV": {"r²SCAN": 0.0}}, {"form": "B", "Al": {"height_A": 1.01, "neighbours_A": {"Rh": [2.62, 2.62, 2.64, 2.68, 2.68, 2.72, 2.72, 2.75, 2.83, 2.84]}, "next_atom_beyond_those_A": 3.5, "Voronoi_volume_A3": 16.5, "from_the_nearest_Rh_site_A": 0.26, "Bader_charge_e": 1.97}, "emptiest_Rh_site_before_it_was_emptied": {"height_A": 1.27, "neighbours_A": {"Rh": [2.53, 2.65, 2.65, 2.65, 2.65, 2.66, 2.69, 2.69, 2.74, 2.74, 2.74]}, "next_atom_beyond_those_A": 3.69, "Voronoi_volume_A3": 14.1}, "nearest_atom_to_that_site_now_A": 2.27, "Al_to_that_A": 2.27, "over_the_lowest_form_eV": {"r²SCAN": 0.04}}, {"form": "C", "Al": {"height_A": 1.26, "neighbours_A": {"Rh": [2.48, 2.61, 2.64, 2.64, 2.65, 2.65, 2.67, 2.69, 2.71, 2.73, 2.75]}, "next_atom_beyond_those_A": 3.68, "Voronoi_volume_A3": 13.8, "from_the_nearest_Rh_site_A": 0.01, "Bader_charge_e": 2.09}, "emptiest_Rh_site_before_it_was_emptied": {"height_A": 1.27, "neighbours_A": {"Rh": [2.53, 2.65, 2.65, 2.65, 2.65, 2.66, 2.69, 2.69, 2.74, 2.74, 2.74]}, "next_atom_beyond_those_A": 3.69, "Voronoi_volume_A3": 14.1}, "nearest_atom_to_that_site_now_A": 2.38, "Al_to_that_A": 3.69, "over_the_lowest_form_eV": {"r²SCAN": 0.05}}, {"form": "D", "Al": {"height_A": 1.27, "neighbours_A": {"Rh": [2.49, 2.62, 2.62, 2.64, 2.65, 2.69, 2.69, 2.71, 2.74, 2.74, 2.75]}, "next_atom_beyond_those_A": 3.65, "Voronoi_volume_A3": 14.0, "from_the_nearest_Rh_site_A": 0.05, "Bader_charge_e": 2.09}, "emptiest_Rh_site_before_it_was_emptied": {"height_A": 1.27, "neighbours_A": {"Rh": [2.53, 2.65, 2.65, 2.65, 2.65, 2.66, 2.69, 2.69, 2.74, 2.74, 2.74]}, "next_atom_beyond_those_A": 3.69, "Voronoi_volume_A3": 14.1}, "nearest_atom_to_that_site_now_A": 2.39, "Al_to_that_A": 5.32, "over_the_lowest_form_eV": {"r²SCAN": 0.05}}, {"form": "E", "Al": {"height_A": 2.29, "neighbours_A": {"Rh": [2.58, 2.63, 2.67, 2.67, 2.67, 2.67, 2.7, 2.71, 2.72, 2.74, 2.75]}, "next_atom_beyond_those_A": 3.71, "Voronoi_volume_A3": 14.8, "from_the_nearest_Rh_site_A": 0.06, "Bader_charge_e": 2.05}, "emptiest_Rh_site_before_it_was_emptied": {"height_A": 1.27, "neighbours_A": {"Rh": [2.53, 2.65, 2.65, 2.65, 2.65, 2.66, 2.69, 2.69, 2.74, 2.74, 2.74]}, "next_atom_beyond_those_A": 3.69, "Voronoi_volume_A3": 14.1}, "nearest_atom_to_that_site_now_A": 2.4, "Al_to_that_A": 2.59, "over_the_lowest_form_eV": {"r²SCAN": 0.19}}, {"form": "F", "Al": {"height_A": 2.28, "neighbours_A": {"Rh": [2.62, 2.62, 2.63, 2.65, 2.67, 2.69, 2.7, 2.7, 2.73, 2.73, 2.74]}, "next_atom_beyond_those_A": 3.71, "Voronoi_volume_A3": 14.7, "from_the_nearest_Rh_site_A": 0.06, "Bader_charge_e": 2.06}, "emptiest_Rh_site_before_it_was_emptied": {"height_A": 0.0, "neighbours_A": {"Rh": [2.69, 2.69, 2.72, 2.72, 2.72, 2.72, 2.74, 2.74, 2.74, 2.74, 2.74, 2.74]}, "next_atom_beyond_those_A": 3.84, "Voronoi_volume_A3": 14.5}, "nearest_atom_to_that_site_now_A": 2.66, "Al_to_that_A": 2.66, "over_the_lowest_form_eV": {"r²SCAN": 0.48}}, {"form": "G", "Al": {"height_A": 0.05, "neighbours_A": {"Rh": [2.64, 2.65, 2.66, 2.71, 2.71, 2.72, 2.72, 2.74, 2.74, 2.77, 2.81]}, "next_atom_beyond_those_A": 3.7, "Voronoi_volume_A3": 15.4, "from_the_nearest_Rh_site_A": 0.07, "Bader_charge_e": 1.96}, "emptiest_Rh_site_before_it_was_emptied": {"height_A": 2.33, "neighbours_A": {"Rh": [2.65, 2.65, 2.66, 2.69, 2.69, 2.7, 2.7, 2.7, 2.71, 2.71, 2.72, 2.72]}, "next_atom_beyond_those_A": 3.78, "Voronoi_volume_A3": 13.8}, "nearest_atom_to_that_site_now_A": 2.56, "Al_to_that_A": 2.65, "over_the_lowest_form_eV": {"r²SCAN": 0.48}}], "lowest_form_over_the_lowest_state_of_Al_here_eV": {"r²SCAN": 1.48, "PBEsol": 1.65, "RPBE": 1.37}, "main_hops": [{"hop": 1, "between_forms": ["A", "A"], "atoms_that_move_A": [["Al", 2.52]], "Al_at_the_top": {"height_A": 1.02, "neighbours_A": {"Rh": [2.41, 2.44, 2.51, 2.54, 2.59, 2.81, 2.87, 3.02, 3.08]}, "next_atom_beyond_those_A": 3.5, "Voronoi_volume_A3": 16.5, "Bader_charge_e": 2.05}, "top_over_its_two_ends_eV": {"r²SCAN": [0.27, 0.27]}, "top_over_the_lowest_form_eV": {"r²SCAN": 0.27}}, {"hop": 2, "between_forms": ["C", "B"], "atoms_that_move_A": [["Rh", 2.6]], "Rh_at_the_top": {"height_A": 1.04, "neighbours_A": {"Rh": [2.46, 2.5, 2.55, 2.56, 2.66, 2.91, 2.95], "Al": [2.67]}, "next_atom_beyond_those_A": 3.23, "Voronoi_volume_A3": 16.5, "Bader_charge_e": -0.16}, "top_over_its_two_ends_eV": {"r²SCAN": [0.83, 0.84]}, "top_over_the_lowest_form_eV": {"r²SCAN": 0.87}}, {"hop": 3, "between_forms": ["F", "G"], "atoms_that_move_A": [["Al", 2.6]], "Al_at_the_top": {"height_A": 1.14, "neighbours_A": {"Rh": [2.4, 2.41, 2.42, 2.43]}, "next_atom_beyond_those_A": 2.85, "Voronoi_volume_A3": 17.5, "Bader_charge_e": 2.03}, "top_over_its_two_ends_eV": {"r²SCAN": [0.73, 0.72]}, "top_over_the_lowest_form_eV": {"r²SCAN": 1.21}}, {"hop": 4, "between_forms": ["A", "one that isn't listed"], "atoms_that_move_A": [["Rh", 2.56]], "Rh_at_the_top": {"height_A": 1.6, "neighbours_A": {"Al": [2.38], "Rh": [2.48, 2.5, 2.6, 2.72, 2.91]}, "next_atom_beyond_those_A": 3.14, "Voronoi_volume_A3": 17.4, "Bader_charge_e": -0.34}, "top_over_the_lowest_form_eV": {"r²SCAN": 1.58}}, {"hop": 5, "between_forms": ["one that isn't listed", "G"], "atoms_that_move_A": [["Rh", 2.58]], "Rh_at_the_top": {"height_A": 1.61, "neighbours_A": {"Al": [2.4], "Rh": [2.48, 2.52, 2.62, 2.79, 2.8, 2.9, 3.03, 3.05]}, "next_atom_beyond_those_A": 3.31, "Voronoi_volume_A3": 16.9, "Bader_charge_e": -0.39}, "top_over_the_lowest_form_eV": {"r²SCAN": 1.58}}, {"hop": 6, "between_forms": ["F", "E"], "atoms_that_move_A": [["Rh", 2.71]], "Rh_at_the_top": {"height_A": 0.74, "neighbours_A": {"Rh": [2.4, 2.46], "Al": [2.41]}, "next_atom_beyond_those_A": 2.75, "Voronoi_volume_A3": 18.1, "Bader_charge_e": -0.29}, "top_over_its_two_ends_eV": {"r²SCAN": [1.13, 1.42]}, "top_over_the_lowest_form_eV": {"r²SCAN": 1.61}}], "lowest_route_along_[1-10]": {"hops_in_a_repeat": 5, "repeat_A": {"[1-10]": 2.69, "[33-2]": 0.0}, "highest_hop": 2, "migration_barrier_eV": {"r²SCAN": 0.87, "PBEsol": 0.94, "RPBE": 0.82}}, "lowest_route_along_[33-2]": {"hops_in_a_repeat": 8, "repeat_A": {"[1-10]": 1.34, "[33-2]": 4.46}, "highest_hop": 6, "migration_barrier_eV": {"r²SCAN": 1.61, "PBEsol": 1.79, "RPBE": 1.5}}}, {"defect": "Al as an interstitial, or on a site beside an interstitial Rh atom", "searched": {"PET-MAD": {"starts": 122, "forms": 23, "paths": 610}, "r²SCAN": {"forms": 5, "paths": 11, "further_tops_looked_at": 4}}, "forms": [{"form": "A", "Al": {"height_A": 0.0, "neighbours_A": {"Rh": [2.27, 2.27, 2.29, 2.29, 2.3, 2.3, 2.58, 2.58]}, "next_atom_beyond_those_A": 2.96, "Voronoi_volume_A3": 10.7, "from_the_nearest_Rh_site_A": 1.98, "Bader_charge_e": 2.22}, "over_the_lowest_form_eV": {"r²SCAN": 0.0}}, {"form": "B", "Al": {"height_A": 1.46, "neighbours_A": {"Rh": [2.27, 2.39, 2.41, 2.44, 2.55, 2.65, 2.68, 2.82, 2.88]}, "next_atom_beyond_those_A": 3.03, "Voronoi_volume_A3": 13.3, "from_the_nearest_Rh_site_A": 0.48, "Bader_charge_e": 2.17}, "Rh_atom_farthest_off_a_site": {"height_A": 0.15, "neighbours_A": {"Al": [2.27], "Rh": [2.32, 2.36, 2.36, 2.44, 2.48, 2.57, 2.77, 2.78]}, "next_atom_beyond_those_A": 3.54, "Voronoi_volume_A3": 11.7, "from_the_nearest_Rh_site_A": 1.8}, "Al_to_that_A": 2.27, "host_atoms_well_off_their_sites": 1, "over_the_lowest_form_eV": {"r²SCAN": 1.26}}, {"form": "C", "Al": {"height_A": 0.0, "neighbours_A": {"Rh": [2.25, 2.39, 2.4, 2.48, 2.63, 2.63, 2.7, 2.7]}, "next_atom_beyond_those_A": 3.02, "Voronoi_volume_A3": 13.3, "from_the_nearest_Rh_site_A": 0.54, "Bader_charge_e": 2.13}, "Rh_atom_farthest_off_a_site": {"height_A": 0.0, "neighbours_A": {"Al": [2.25], "Rh": [2.33, 2.36, 2.36, 2.46, 2.46, 2.56, 2.57]}, "next_atom_beyond_those_A": 3.21, "Voronoi_volume_A3": 11.7, "from_the_nearest_Rh_site_A": 1.72}, "Al_to_that_A": 2.25, "host_atoms_well_off_their_sites": 1, "over_the_lowest_form_eV": {"r²SCAN": 1.31}}, {"form": "D", "Al": {"height_A": 0.0, "neighbours_A": {"Rh": [2.56, 2.56, 2.57, 2.57, 2.6, 2.7, 2.7, 2.79, 2.85, 2.86, 2.93, 2.94]}, "next_atom_beyond_those_A": 3.6, "Voronoi_volume_A3": 14.2, "from_the_nearest_Rh_site_A": 0.18, "Bader_charge_e": 2.09}, "Rh_atom_farthest_off_a_site": {"height_A": 0.01, "neighbours_A": {"Rh": [2.33, 2.33, 2.35, 2.39, 2.39, 2.44, 2.62, 2.64, 2.87]}, "next_atom_beyond_those_A": 3.61, "Voronoi_volume_A3": 11.8, "from_the_nearest_Rh_site_A": 1.94}, "Al_to_that_A": 4.02, "host_atoms_well_off_their_sites": 1, "over_the_lowest_form_eV": {"r²SCAN": 1.66}}, {"form": "E", "Al": {"height_A": 0.18, "neighbours_A": {"Rh": [2.36, 2.45, 2.54, 2.58, 2.59, 2.66, 2.73, 2.85, 2.86, 2.95]}, "next_atom_beyond_those_A": 3.09, "Voronoi_volume_A3": 13.9, "from_the_nearest_Rh_site_A": 0.4, "Bader_charge_e": 2.12}, "Rh_atom_farthest_off_a_site": {"height_A": 0.68, "neighbours_A": {"Rh": [2.3, 2.32, 2.43, 2.49, 2.49, 2.55, 2.57, 2.68, 2.89]}, "next_atom_beyond_those_A": 3.36, "Voronoi_volume_A3": 12.5, "from_the_nearest_Rh_site_A": 1.47}, "Al_to_that_A": 4.09, "host_atoms_well_off_their_sites": 2, "over_the_lowest_form_eV": {"r²SCAN": 1.8}}], "lowest_form_over_the_lowest_state_of_Al_here_eV": {"r²SCAN": 2.48, "PBEsol": 2.75, "RPBE": 2.32}, "main_hops": [{"hop": 1, "between_forms": ["A", "E"], "atoms_that_move_A": [["Rh", 1.74], ["Al", 1.65], ["Rh", 1.44]], "Al_at_the_top": {"height_A": 0.18, "neighbours_A": {"Rh": [2.29, 2.29, 2.36, 2.41, 2.43, 2.65, 2.82, 2.83]}, "next_atom_beyond_those_A": 2.98, "Voronoi_volume_A3": 13.1, "Bader_charge_e": 2.17}, "top_over_its_two_ends_eV": {"r²SCAN": [1.98, 0.18]}, "top_over_the_lowest_form_eV": {"r²SCAN": 1.98}}, {"hop": 2, "between_forms": ["E", "D"], "atoms_that_move_A": [["Rh", 1.66], ["Rh", 1.63], ["Rh", 1.38]], "Rh_at_the_top": {"height_A": 0.98, "neighbours_A": {"Al": [2.29], "Rh": [2.34, 2.34, 2.6, 2.65, 2.65, 2.7, 2.71, 2.87]}, "next_atom_beyond_those_A": 3.24, "Voronoi_volume_A3": 13.3, "Bader_charge_e": -0.5}, "top_over_its_two_ends_eV": {"r²SCAN": [0.26, 0.4]}, "top_over_the_lowest_form_eV": {"r²SCAN": 2.06}}, {"hop": 3, "between_forms": ["B", "C"], "atoms_that_move_A": [["Al", 2.35], ["Rh", 1.8], ["Rh", 1.75]], "Al_at_the_top": {"height_A": 0.85, "neighbours_A": {"Rh": [2.21, 2.21, 2.34, 2.37, 2.59, 2.59, 2.61, 2.76]}, "next_atom_beyond_those_A": 2.94, "Voronoi_volume_A3": 12.2, "Bader_charge_e": 2.15}, "top_over_its_two_ends_eV": {"r²SCAN": [0.87, 0.82]}, "top_over_the_lowest_form_eV": {"r²SCAN": 2.13}}], "lowest_route_along_[1-10]": {"hops_in_a_repeat": 4, "repeat_A": {"[1-10]": 2.69, "[33-2]": 0.0}, "highest_hop": 2, "migration_barrier_eV": {"r²SCAN": 2.06, "PBEsol": 2.11, "RPBE": 1.81}}, "lowest_route_along_[33-2]": {"hops_in_a_repeat": 3, "repeat_A": {"[1-10]": 1.34, "[33-2]": 4.46}, "highest_hop": 3, "migration_barrier_eV": {"r²SCAN": 2.13, "PBEsol": 2.21, "RPBE": 1.91}}}], "result": {"in the perfect crystal": {"carried_in_r²SCAN_by": "Al in place of Rh, with one Rh vacancy", "activation_energy_eV": {"r²SCAN": 3.47, "PBEsol": 3.81, "RPBE": 3.21}}, "along [1-10]": {"carried_in_r²SCAN_by": "Al in place of Rh, with one Rh vacancy", "activation_energy_eV": {"r²SCAN": 2.36, "PBEsol": 2.59, "RPBE": 2.19}}, "along [33-2]": {"carried_in_r²SCAN_by": "Al in place of Rh, with one Rh vacancy", "activation_energy_eV": {"r²SCAN": 3.1, "PBEsol": 3.45, "RPBE": 2.87}}, "segregation_energy_eV_negative_if_bound": {"r²SCAN": -0.1, "PBEsol": -0.13, "RPBE": -0.1}, "easiest_top_over_the_lowest_state_in_the_perfect_crystal_eV": {"r²SCAN": 2.26, "PBEsol": 2.46, "RPBE": 2.09}, "easiest_direction_less_the_perfect_crystal_eV": {"r²SCAN": -1.11, "PBEsol": -1.22, "RPBE": -1.02}, "agreement": "The methods agree on the sign. In r²SCAN, PBEsol and RPBE the activation energy is lower along the boundary. They span 0.20 eV, or 16% of the largest.", "with_the_segregation_energy_counted": {"about": "That difference plus the segregation energy is the change in the activation energy of the flux of Al, while it's dilute and in equilibrium with the perfect crystal. A strongly bound one soon fills its sites, and then gains less.", "easiest_direction_less_the_perfect_crystal_eV": {"r²SCAN": -1.2, "PBEsol": -1.35, "RPBE": -1.12}, "agreement": "The methods agree on the sign. In r²SCAN, PBEsol and RPBE that flux has a lower activation energy along the boundary. They span 0.23 eV, or 17% of the largest."}, "log10_rates": {"about": "The common logarithm of (kT/h) exp(−E/kT), per second, with that activation energy as E. The prefactor is assumed, and entropies and correlation are left out, so it may be off by a few powers of ten.", "at_100_C": {"easiest direction": {"r²SCAN": -19.0, "PBEsol": -22.1, "RPBE": -16.7, "spread": 5.4}, "perfect crystal": {"r²SCAN": -34.0, "PBEsol": -38.6, "RPBE": -30.5, "spread": 8.1}}, "at_400_C": {"easiest direction": {"r²SCAN": -4.5, "PBEsol": -6.2, "RPBE": -3.2, "spread": 3.0}, "perfect crystal": {"r²SCAN": -12.8, "PBEsol": -15.4, "RPBE": -10.9, "spread": 4.5}}}}, "structures": {"of": "Al in place of Rh, with one Rh vacancy, at the boundary, relaxed in r²SCAN", "cell_A": [[9.4061, 4.4566, 0.0], [0.0, 8.9132, 0.0], [0.0, 0.0, 27.7499]], "boundary_at_z_A": 13.87, "symbols": "Rh Rh Rh Rh Rh Rh Rh Rh Rh Rh Rh Rh Rh Rh Rh Rh Rh Rh Rh Rh Rh Rh Rh Rh Rh Rh Rh Rh Rh Rh Rh Rh Rh Rh Rh Rh Rh Rh Rh Rh Rh Rh Rh Rh Rh Rh Rh Rh Rh Rh Rh Rh Rh Rh Rh Rh Rh Rh Rh Rh Rh Rh Rh Rh Rh Rh Rh Rh Rh Rh Rh Rh Rh Rh Rh Rh Rh Rh Rh Rh Rh Rh Rh Rh Rh Rh Rh Rh Rh Rh Rh Rh Rh Rh Rh Rh Rh Rh Rh Rh Rh Rh Rh Rh Rh Rh Rh Rh Rh Rh Rh Rh Rh Rh Rh Rh Rh Rh Rh Rh Rh Rh Rh Rh Rh Rh Rh Rh Rh Rh Rh Rh Rh Rh Rh Rh Rh Rh Rh Rh Rh Rh Rh Rh Rh Rh Rh Rh Rh Rh Rh Rh Rh Rh Rh Rh Rh Rh Rh Rh Rh Rh Rh Rh Rh Rh Al", "lowest_form_A": [[1.34, 3.24, 0.0], [2.69, 1.21, 1.27], [2.69, 1.21, 26.48], [2.69, 7.7, 0.0], [4.03, 5.67, 1.27], [4.03, 5.67, 26.48], [4.03, 12.15, 0.0], [5.38, 10.12, 1.27], [5.38, 10.12, 26.48], [5.38, 7.7, 0.0], [6.72, 5.67, 1.27], [6.72, 5.67, 26.48], [6.72, 12.15, 0.0], [8.06, 10.12, 1.27], [8.06, 10.12, 26.48], [8.06, 7.7, 0.0], [9.41, 5.67, 1.27], [9.41, 5.67, 26.48], [9.41, 12.15, 0.0], [10.75, 10.12, 1.27], [10.75, 10.12, 26.48], [2.68, 3.65, 2.33], [1.34, 1.63, 3.51], [1.34, 4.05, 4.65], [2.68, 2.03, 5.8], [1.34, 0.0, 6.95], [1.35, 2.44, 8.1], [2.69, 0.43, 9.25], [2.7, 2.86, 10.4], [1.36, 0.84, 11.57], [2.7, 1.24, 13.87], [1.35, 3.27, 15.08], [1.35, 0.82, 16.17], [2.7, 2.84, 17.35], [2.69, 0.41, 18.5], [1.35, 2.43, 19.64], [1.34, 0.0, 20.8], [2.69, 2.03, 21.95], [1.34, 4.05, 23.1], [1.34, 1.63, 24.24], [2.69, 3.65, 25.42], [4.03, 8.1, 2.33], [2.69, 6.08, 3.51], [2.68, 8.51, 4.65], [4.03, 6.48, 5.8], [2.69, 4.46, 6.95], [2.69, 6.89, 8.09], [4.03, 4.88, 9.27], [4.03, 7.31, 10.38], [2.7, 5.24, 11.56], [2.68, 7.72, 12.62], [4.03, 5.66, 13.86], [2.68, 7.7, 15.14], [2.69, 5.26, 16.17], [4.03, 7.29, 17.37], [4.03, 4.86, 18.5], [2.69, 6.89, 19.66], [2.69, 4.46, 20.8], [4.03, 6.48, 21.95], [2.69, 8.51, 23.1], [2.69, 6.08, 24.24], [4.03, 8.11, 25.42], [5.37, 12.56, 2.33], [4.03, 10.54, 3.51], [4.03, 12.97, 4.65], [5.37, 10.94, 5.8], [4.03, 8.92, 6.95], [4.04, 11.35, 8.09], [5.36, 9.33, 9.24], [5.34, 11.76, 10.4], [4.02, 9.78, 11.58], [5.36, 10.15, 13.86], [4.03, 12.17, 15.01], [4.03, 9.74, 16.16], [5.36, 11.75, 17.34], [5.37, 9.32, 18.51], [4.03, 11.35, 19.64], [4.03, 8.91, 20.8], [5.37, 10.94, 21.95], [4.03, 12.97, 23.1], [4.03, 10.54, 24.24], [5.37, 12.56, 25.42], [6.72, 8.11, 2.33], [5.38, 6.08, 3.51], [5.37, 8.51, 4.65], [6.72, 6.48, 5.8], [5.37, 4.46, 6.95], [5.37, 6.89, 8.09], [6.72, 4.86, 9.25], [6.71, 7.29, 10.38], [5.35, 5.25, 11.57], [5.36, 7.72, 12.61], [6.71, 5.66, 13.86], [5.37, 7.7, 15.13], [5.37, 5.26, 16.18], [6.72, 7.29, 17.37], [6.72, 4.86, 18.51], [5.38, 6.89, 19.66], [5.37, 4.46, 20.8], [6.72, 6.48, 21.95], [5.37, 8.51, 23.1], [5.37, 6.08, 24.24], [6.72, 8.1, 25.42], [8.06, 12.56, 2.33], [6.72, 10.54, 3.52], [6.72, 12.97, 4.65], [8.05, 10.94, 5.81], [6.71, 8.92, 6.94], [6.71, 11.35, 8.1], [8.05, 9.31, 9.25], [8.05, 11.75, 10.38], [6.7, 9.74, 11.56], [6.68, 12.16, 12.6], [8.06, 10.12, 13.87], [6.72, 12.16, 15.12], [6.71, 9.72, 16.19], [8.06, 11.74, 17.37], [8.06, 9.32, 18.51], [6.71, 11.35, 19.64], [6.72, 8.92, 20.8], [8.06, 10.94, 21.95], [6.72, 12.97, 23.09], [6.72, 10.54, 24.24], [8.06, 12.56, 25.42], [9.4, 8.11, 2.33], [8.06, 6.09, 3.51], [8.06, 8.51, 4.65], [9.41, 6.49, 5.81], [8.06, 4.46, 6.95], [8.06, 6.89, 8.09], [9.41, 4.86, 9.25], [9.41, 7.29, 10.38], [8.06, 5.28, 11.55], [8.07, 7.7, 12.61], [9.39, 5.7, 13.86], [8.06, 7.71, 15.14], [8.07, 5.27, 16.19], [9.4, 7.29, 17.37], [9.41, 4.86, 18.51], [8.07, 6.89, 19.65], [8.06, 4.46, 20.8], [9.41, 6.48, 21.95], [8.06, 8.51, 23.09], [8.06, 6.08, 24.24], [9.4, 8.1, 25.42], [10.75, 12.56, 2.33], [9.4, 10.54, 3.52], [9.4, 12.97, 4.66], [10.74, 10.94, 5.8], [9.4, 8.91, 6.95], [9.4, 11.34, 8.1], [10.75, 9.33, 9.26], [10.75, 11.74, 10.38], [9.41, 9.72, 11.57], [9.4, 12.17, 12.61], [10.76, 10.11, 13.86], [9.4, 12.16, 15.14], [9.41, 9.72, 16.18], [10.75, 11.74, 17.37], [10.75, 9.32, 18.5], [9.4, 11.34, 19.66], [9.41, 8.91, 20.8], [10.75, 10.94, 21.95], [9.4, 12.97, 23.09], [9.4, 10.54, 24.24], [10.75, 12.56, 25.42], [1.43, 3.24, 12.61]], "top_of_the_easiest_route_A": [[1.34, 3.24, 0.0], [2.69, 1.21, 1.27], [2.69, 1.21, 26.48], [2.69, 7.7, 0.0], [4.03, 5.67, 1.27], [4.03, 5.67, 26.48], [4.03, 12.15, 0.0], [5.38, 10.12, 1.27], [5.38, 10.12, 26.48], [5.38, 7.7, 0.0], [6.72, 5.67, 1.27], [6.72, 5.67, 26.48], [6.72, 12.15, 0.0], [8.06, 10.12, 1.27], [8.06, 10.12, 26.48], [8.06, 7.7, 0.0], [9.41, 5.67, 1.27], [9.41, 5.67, 26.48], [9.41, 12.15, 0.0], [10.75, 10.12, 1.27], [10.75, 10.12, 26.48], [2.69, 3.64, 2.33], [1.35, 1.62, 3.51], [1.35, 4.04, 4.65], [2.69, 2.01, 5.8], [1.35, -0.02, 6.95], [1.36, 2.41, 8.12], [2.69, 0.38, 9.24], [2.69, 2.8, 10.42], [1.35, 0.78, 11.57], [2.68, 1.12, 13.81], [3.05, 3.39, 14.92], [1.34, 0.91, 16.15], [2.66, 2.89, 17.4], [2.67, 0.46, 18.51], [1.33, 2.47, 19.66], [1.33, 0.03, 20.81], [2.68, 2.04, 21.96], [1.33, 4.07, 23.1], [1.34, 1.64, 24.24], [2.68, 3.65, 25.42], [4.03, 8.1, 2.33], [2.69, 6.07, 3.51], [2.69, 8.49, 4.65], [4.04, 6.46, 5.8], [2.7, 4.43, 6.95], [2.7, 6.86, 8.09], [4.04, 4.83, 9.25], [4.04, 7.26, 10.37], [2.69, 5.2, 11.57], [2.7, 7.63, 12.62], [4.04, 5.64, 13.89], [2.67, 7.75, 15.15], [2.65, 5.38, 16.3], [4.01, 7.34, 17.38], [4.03, 4.9, 18.52], [2.68, 6.92, 19.66], [2.68, 4.48, 20.81], [4.02, 6.5, 21.95], [2.68, 8.52, 23.1], [2.68, 6.1, 24.24], [4.03, 8.11, 25.42], [5.38, 12.56, 2.33], [4.04, 10.53, 3.51], [4.04, 12.95, 4.65], [5.38, 10.92, 5.8], [4.04, 8.89, 6.94], [4.05, 11.32, 8.09], [5.39, 9.28, 9.24], [5.39, 11.71, 10.36], [4.04, 9.68, 11.54], [4.06, 12.1, 12.64], [5.39, 10.13, 13.87], [4.0, 9.84, 16.14], [5.34, 11.78, 17.35], [5.35, 9.35, 18.5], [4.02, 11.38, 19.66], [4.02, 8.94, 20.81], [5.36, 10.96, 21.95], [4.03, 12.98, 23.1], [4.03, 10.55, 24.24], [5.37, 12.57, 25.42], [6.72, 8.1, 2.33], [5.38, 6.07, 3.51], [5.38, 8.49, 4.65], [6.73, 6.46, 5.8], [5.39, 4.43, 6.95], [5.39, 6.86, 8.09], [6.73, 4.83, 9.25], [6.74, 7.26, 10.38], [5.38, 5.23, 11.56], [5.38, 7.67, 12.61], [6.71, 5.66, 13.89], [5.35, 7.73, 15.14], [5.34, 5.26, 16.19], [6.7, 7.3, 17.37], [6.71, 4.88, 18.51], [5.36, 6.92, 19.66], [5.37, 4.48, 20.81], [6.71, 6.5, 21.94], [5.37, 8.52, 23.1], [5.37, 6.1, 24.24], [6.71, 8.11, 25.42], [8.06, 12.56, 2.33], [6.72, 10.53, 3.51], [6.73, 12.95, 4.65], [8.07, 10.92, 5.8], [6.73, 8.89, 6.94], [6.74, 11.31, 8.08], [8.08, 9.29, 9.24], [8.08, 11.72, 10.38], [6.74, 9.7, 11.56], [6.74, 12.13, 12.62], [8.07, 10.1, 13.89], [6.68, 12.17, 15.14], [6.69, 9.75, 16.19], [8.05, 11.77, 17.37], [8.03, 9.34, 18.51], [6.7, 11.38, 19.66], [6.7, 8.94, 20.81], [8.04, 10.96, 21.94], [6.71, 12.98, 23.1], [6.71, 10.55, 24.24], [8.06, 12.57, 25.42], [9.41, 8.1, 2.33], [8.07, 6.07, 3.51], [8.07, 8.49, 4.65], [9.42, 6.46, 5.8], [8.07, 4.43, 6.94], [8.07, 6.86, 8.09], [9.42, 4.84, 9.24], [9.44, 7.26, 10.4], [8.09, 5.24, 11.56], [8.09, 7.66, 12.63], [9.38, 5.68, 13.87], [8.08, 7.72, 15.16], [8.07, 5.3, 16.19], [9.41, 7.33, 17.36], [9.39, 4.91, 18.51], [8.05, 6.92, 19.66], [8.05, 4.48, 20.81], [9.4, 6.5, 21.95], [8.05, 8.53, 23.1], [8.06, 6.1, 24.24], [9.4, 8.11, 25.42], [10.75, 12.56, 2.33], [9.41, 10.53, 3.51], [9.41, 12.95, 4.65], [10.76, 10.92, 5.8], [9.42, 8.89, 6.95], [9.42, 11.32, 8.09], [10.76, 9.29, 9.26], [10.76, 11.7, 10.38], [9.44, 9.67, 11.58], [9.42, 12.11, 12.63], [10.78, 10.07, 13.92], [9.39, 12.18, 15.14], [9.4, 9.73, 16.2], [10.72, 11.82, 17.38], [10.72, 9.37, 18.52], [9.39, 11.38, 19.66], [9.39, 8.94, 20.8], [10.74, 10.96, 21.95], [9.4, 12.98, 23.1], [9.4, 10.55, 24.24], [10.74, 12.57, 25.42], [1.34, 3.21, 12.87]]}, "run_times": ["search for forms and paths on the learned potential PET-MAD, 24 runs (107 to 169 atoms): 2 to 2,730 s each on 8 vCPUs (AMD EPYC, Intel Xeon).", "search for forms and paths on the learned potential PET-MAD, 2 runs (167 to 169 atoms): 644 to 5,522 s each on 16 vCPUs (AMD EPYC, Intel Xeon).", "r²SCAN relaxations of forms, paths and saddles in the DFT code, 46 runs (167 to 169 atoms): 102 to 2,008 s each on 16 vCPUs (AMD EPYC, Intel Xeon).", "r²SCAN single point, with a search for lower electronic states, in the DFT code, 27 runs (107 to 169 atoms): 33 to 95 s each on one H100.", "PBEsol stresses of the perfect crystal, for its lattice, in the DFT code (1 atoms): 6 s on 16 vCPUs (AMD EPYC).", "PBEsol single point, with a search for lower electronic states, in the DFT code, 10 runs (167 to 169 atoms): 29 to 43 s each on one H100.", "RPBE stresses of the perfect crystal, for its lattice, in the DFT code (1 atoms): 5 s on 16 vCPUs (AMD EPYC).", "RPBE single point, with a search for lower electronic states, in the DFT code, 9 runs (167 to 169 atoms): 32 to 48 s each on one H100.", "r²SCAN single point, with a search for lower electronic states, in the DFT code, 2 runs (108 to 168 atoms): 39 to 84 s each on one H200.", "RPBE single point, with a search for lower electronic states, in the DFT code (168 atoms): 39 s on one H200.", "r²SCAN relaxations of forms, paths and saddles in the DFT code, 5 runs (107 to 108 atoms): 443 to 1,159 s each on 8 vCPUs (Intel Xeon).", "PBEsol single point, with a search for lower electronic states, in the DFT code, 4 runs (107 to 108 atoms): 139 to 449 s each on 8 vCPUs (AMD EPYC, AMD EPYC 9755, Intel Xeon).", "RPBE single point, with a search for lower electronic states, in the DFT code, 4 runs (107 to 108 atoms): 259 to 622 s each on 8 vCPUs (AMD EPYC, Intel Xeon)."]}